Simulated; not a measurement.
{"formula": "YTa4C4", "space_group": "I4/m", "property": "Bader charges", "method": {"name": "r²SCAN, with Bader's analysis of the density", "program": "our DFT code", "known_error": "In our tests on over 100 crystals, our DFT code's and VASP's mean charges of an element differed by 0.01 e in the median, and by about 0.3 e at most, in perchlorates, where our DFT code's match a calculation with all the electrons."}, "notes": ["A Bader charge is not an oxidation state: in a salt it's usually smaller, and in an alloy it also counts how the atoms share the space.", "Our own script averages the atoms' charges, and gives any maximum of the density on a bond between two like atoms of a non-metal or metalloid to those atoms.", "Electrons between the atoms, as in an electride, count as an atom's unless the density has a maximum there.", "The values leave out spin–orbit coupling."], "structure": {"cell": {"a": 7.324, "c": 4.415}, "sites": [["Y", "2a", 0, 0, 0], ["Ta", "8h", 0.1772, 0.3838, 0], ["C", "8h", 0.1034, 0.6876, 0]], "relaxed_in": "r²SCAN", "starting_structure": "a guess, made by putting other elements into another crystal's structure, and relaxing or resizing it with learned potentials"}, "values": {"mean_charges_e": {"Y": 1.59, "Ta": 1.63, "C": -2.03}, "mean_basin_volumes_Å3": {"Y": 13.7, "Ta": 13.7, "C": 12.5}}, "ground_state": {"method": "r²SCAN", "program": "our DFT code", "energy_above_hull_meV_per_atom": 0, "magnetic_order": "none"}, "run_times": {"this_property": ["Our DFT code, r²SCAN single point with Bader charges (9 atoms, 768 k-points): 20 s on 4 vCPUs (AMD EPYC)."]}}